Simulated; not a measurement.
{"property": "how strain changes a point defect's energies", "host": "zinc-blende GaAs", "formula": "GaAs", "defect": "Mg on a site of Ga paired with an interstitial H", "symbol": "Mg_Ga–H_i", "method": "Plane-wave PAW DFT, in a supercell of 256 sites with one k-point away from Γ, Gaussian smearing of 0.01 eV and no symmetry, at 0 K and without vibrations, dispersion or spin–orbit coupling. Each charge starts from its own lowest site, structure and spin, which a search of many sites, rebonded shapes and random moves had found in r²SCAN and HSE06, without strain and with an older build. HSE06 relaxed the atoms to 0.005 eV/Å without strain, and to 0.01 at each strain of the series. DD-r²SCAN and r²SCAN each moved the atoms again, without strain. Each method has its own lattice and elastic constants, and its cutoff's middle is 510 eV in HSE06, 570 eV in DD-r²SCAN and 570 eV in r²SCAN. DD-r²SCAN is a dielectric-dependent global hybrid on r²SCAN, whose 8.6% of exact exchange is the inverse of r²SCAN's optical permittivity. G₀W₀ gives only the slope of the host's gap, on r²SCAN's orbitals and lattice and among 6×6×6 k-points, and warned that its gap or screening isn't converged. Each relaxed cell was searched for lower electronic states. A strained one starts from the unstrained structure and magnetic order, so another form may come lower under strain. Dipoles come from the stress less the perfect supercell's, averaged over the defect's own symmetry. Charged formation energies have Kumagai and Oba's correction, with r²SCAN's static permittivity and its slope in the strain. Their dipoles take the band edge's own slope, in place of the program's estimated offset.", "known_error": "Against measurements, and as a share of their mean size, HSE06 missed the volumes of 12 dopants in Si, Ge, GaAs and diamond by 20% on average, the pressure shifts of 16 levels in Si, Ge, GaAs and InP by 19%, and the traceless dipoles of 6 defects in Si and diamond by 26%, with every clear sign right. Most of those levels' shifts are largely the band's own. No other host was checked, and so no oxide or nitride.", "definitions": "Strain and stress are positive in tension. The conventional cell's a lies along x and its b in the plane of x and y, and tensors are listed as xx, yy, zz, yz, xz and xy. The elastic dipole is minus the formation energy's slope in the strain, with the atoms' chemical potentials fixed. The relaxation volume is that energy's slope in the pressure, where 1 Å³ is 6.24 meV/GPa. It's the crystal's change of volume at a fixed number of sites. An atom's listed neighbours are only its nearest, and may leave out bonds that are over about a tenth longer. A charged defect's values depend on where its electrons go, and have the Fermi level tied to the valence band's top unless they name the conduction band. Where a strain splits either edge, dipoles and slopes take its mean, while the series takes the highest valence state and the lowest conduction one. Under biaxial strain the crystal is a film on the named plane with a free face, and under uniaxial stress a bar along the named direction with free sides, both by linear elasticity. Slopes are for the printed orientation under each equivalent plane or direction. The series takes at each sign the one that lowers the energy most, as if the defect could turn. Each charge is oriented and turned by itself, so the difference of two charges' printed slopes needn't be a level's.", "notes": ["At the charge -2: In the search this pair lay above its separated parts at every Fermi level, so it isn't bound, and would last only while they can't move.", "At a biaxial strain of -2% in HSE06, the charge 0 may have changed its form, as an atom moved 0.42 Å.", "At a biaxial strain of +2% in HSE06, the charge 0 may have changed its form, as an atom moved 0.36 Å."], "host_crystal": {"space_group": "F-43m", "a_b_c_Å": {"HSE06": [5.683, 5.683, 5.683], "DD-r²SCAN": [5.658, 5.658, 5.658], "r²SCAN": [5.668, 5.668, 5.668]}, "volume_per_atom_Å3": {"HSE06": 22.95, "DD-r²SCAN": 22.64, "r²SCAN": 22.76}, "bulk_modulus_GPa": {"HSE06": 72, "DD-r²SCAN": 75, "r²SCAN": 72}, "elastic_constants_in_HSE06_GPa": {"C11": 117, "C12": 50, "C44": 60}, "band_gap_eV": {"HSE06": 1.29, "DD-r²SCAN": 1.4, "r²SCAN": 0.96}, "gap_under_pressure_meV_per_GPa": {"HSE06": 118.0, "DD-r²SCAN": 113.3, "r²SCAN": 110.7, "G₀W₀": 123.9}, "dipole_to_add_per_unit_charge_for_the_conduction_band_in_HSE06_eV": [8.5, 8.5, 8.5, 0.0, 0.0, 0.0]}, "states": [{"charge": 0, "net_spin_μB": 0, "structure_in_HSE06": {"point_group_within_0.04_Å": "m", "in_words": "One Mg has 1 H at 1.95 Å and 3 As at 2.49 to 2.51 Å, and lies 0.56 Å from a site of Ga, which in the perfect crystal has 4 neighbours at a mean 2.46 Å. One H lies between the sites, with 1 As at 1.50 Å and 1 Mg at 1.95 Å. The host's other largest moves are As by 0.39 Å.", "nearest_atoms_Å": ["H 0.50 0.50 -0.68", "Mg -0.50 -0.50 0.68", "As 1.45 1.45 -1.35", "As 1.35 -1.70 1.84", "As -1.70 1.35 1.84", "As -1.68 -1.68 -1.19"]}, "Bader_charges_and_volumes_in_HSE06": "Mg +1.56 e and 7.2 Å³; H -0.40 e and 8.9 Å³; the perfect host's As -0.81 e and 29.4 Å³; the perfect host's Ga +0.81 e and 16.5 Å³", "elastic_dipole_eV": {"HSE06": [7.1, 7.1, 8.0, 0.0, 0.0, -0.8], "DD-r²SCAN": [7.1, 7.1, 8.4, -0.1, -0.1, -1.3], "r²SCAN": [6.8, 6.8, 8.2, -0.1, -0.1, -1.3]}, "relaxation_volume_Å3": {"HSE06": 16.5, "DD-r²SCAN": 16.0, "r²SCAN": 16.1}, "slopes_of_the_formation_energy": {"meV_per_%_of_biaxial_strain": {"(0 0 1)": {"HSE06": -75, "DD-r²SCAN": -69, "r²SCAN": -67}, "(0 1 0), (1 0 0)": {"HSE06": -91, "DD-r²SCAN": -94, "r²SCAN": -92}}, "meV_per_%_of_strain_under_uniaxial_stress": {"[1 1 0]": {"HSE06": -28, "DD-r²SCAN": -21, "r²SCAN": -20}, "[1 -1 0], [1 0 -1], [0 1 -1]": {"HSE06": -45, "DD-r²SCAN": -47, "r²SCAN": -46}, "[0 1 1], [1 0 1]": {"HSE06": -44, "DD-r²SCAN": -45, "r²SCAN": -44}}}}, {"charge": -2, "net_spin_μB": 0, "structure_in_HSE06": {"point_group_within_0.04_Å": "m", "in_words": "One H lies between the sites, with 1 Ga at 1.68 Å and 1 Mg at 2.14 Å. One Mg has 1 H at 2.14 Å and 4 As at 2.54 to 2.63 Å, and lies 0.21 Å from a site of Ga, which in the perfect crystal has 4 neighbours at a mean 2.46 Å. The host's other largest moves are Ga by 0.73 Å.", "nearest_atoms_Å": ["H 0.59 0.63 0.63", "Mg -0.59 -0.63 -0.63", "Ga -0.33 1.62 1.62", "As -2.34 0.67 0.67", "As 0.81 0.72 -2.28", "As 0.81 -2.28 0.72", "As -2.07 -2.17 -2.17"]}, "Bader_charges_and_volumes_in_HSE06": "H -0.55 e and 7.6 Å³; Mg +1.59 e and 6.4 Å³", "elastic_dipole_eV": {"HSE06": [5.3, 4.4, 4.4, -1.7, -1.0, -1.0], "DD-r²SCAN": [5.5, 4.5, 4.5, -1.9, -1.0, -1.0], "r²SCAN": [5.3, 4.2, 4.2, -1.9, -1.0, -1.0]}, "relaxation_volume_Å3": {"HSE06": 10.5, "DD-r²SCAN": 10.4, "r²SCAN": 10.2}, "relaxation_volume_with_the_Fermi_level_at_the_conduction_band_Å3": {"HSE06": -27.3, "DD-r²SCAN": -25.9, "r²SCAN": -25.3}, "slopes_of_the_formation_energy": {"meV_per_%_of_biaxial_strain": {"(0 0 1), (0 1 0)": {"HSE06": -60, "DD-r²SCAN": -62, "r²SCAN": -59}, "(1 0 0)": {"HSE06": -43, "DD-r²SCAN": -43, "r²SCAN": -40}}, "meV_per_%_of_strain_under_uniaxial_stress": {"[1 1 0], [1 0 1]": {"HSE06": -19, "DD-r²SCAN": -20, "r²SCAN": -19}, "[1 -1 0], [1 0 -1], [0 1 -1]": {"HSE06": -39, "DD-r²SCAN": -41, "r²SCAN": -39}, "[0 1 1]": {"HSE06": -4, "DD-r²SCAN": -2, "r²SCAN": -1}}}}], "levels": [{"transition": "(0/-2)", "notes": ["In HSE06 and r²SCAN it lies outside the gap."], "above_the_valence_band_eV": {"HSE06": 1.31, "DD-r²SCAN": 1.26, "r²SCAN": 1.05}, "growth_of_its_distance_from_the_valence_band_meV_per_GPa": {"HSE06": -19, "DD-r²SCAN": -18, "r²SCAN": -18}, "growth_of_its_distance_from_the_conduction_band_meV_per_GPa": {"HSE06": 137, "DD-r²SCAN": 131, "r²SCAN": 129}}], "agreement_of_the_methods": "Each of the defect's volumes and slopes has 3 methods. Of the 14 that aren't close to zero, they agree on every sign, and their range is a median 5% of the largest size. They agree on the order of the charges' volumes.", "series_in_HSE06": {"hydrostatic_pressure": {"volume_change_%": [-1.5, 0.0, 1.5], "pressure_GPa": [1.12, 0.0, -1.04], "band_gap_eV": [1.413, 1.285, 1.158], "charge_0": {"change_in_formation_energy_meV": [110, 0, -112], "mean_distance_from_Mg_to_its_1_nearest_H_Å": [1.932, 1.952, 1.968], "mean_distance_from_H_to_its_1_nearest_As_Å": [1.509, 1.504, 1.504]}, "charge_-2": {"change_in_formation_energy_meV": [68, 0, -73], "mean_distance_from_H_to_its_1_nearest_Ga_Å": [1.679, 1.675, 1.67], "mean_distance_from_Mg_to_its_1_nearest_H_Å": [2.126, 2.139, 2.152]}, "(0/-2)_above_the_valence_band_eV": [1.287, 1.309, 1.328], "notes": ["At 0 and +1.5%, (0/-2) lies in the conduction band, so the charge -2 isn't stable in the gap there, though the supercell holds it."]}, "biaxial_strain_on_(0 0 1)_unless_another_is_named": {"strain_%": [-2.0, -1.0, 0.0, 1.0, 2.0], "stress_GPa": [-2.67, -1.29, 0.0, 1.2, 2.32], "volume_change_per_unit_strain": 1.15, "band_gap_eV": [1.393, 1.343, 1.285, 1.115, 0.947], "rise_of_the_valence_top_beyond_its_mean_slope_meV": [83, 39, 0, 72, 139], "what_spin–orbit_coupling_would_add_to_that_rise_meV": [1, 0, 0, -30, -49], "charge_0": {"plane": ["(0 0 1)", "(0 0 1)", null, "(0 1 0)", "(0 1 0)"], "change_in_formation_energy_meV": [111, 62, 0, -97, -200], "mean_distance_from_Mg_to_its_1_nearest_H_Å": [1.928, 1.935, 1.952, 1.963, 1.978], "mean_distance_from_H_to_its_1_nearest_As_Å": [1.522, 1.516, 1.504, 1.508, 1.512]}, "charge_-2": {"plane": ["(1 0 0)", "(1 0 0)", null, "(0 0 1)", "(0 0 1)"], "change_in_formation_energy_meV": [-88, -37, 0, -205, -405], "mean_distance_from_H_to_its_1_nearest_Ga_Å": [1.674, 1.674, 1.675, 1.671, 1.666], "mean_distance_from_Mg_to_its_1_nearest_H_Å": [2.08, 2.11, 2.139, 2.141, 2.142]}, "(0/-2)_above_the_valence_band_eV": [1.209, 1.259, 1.309, 1.254, 1.206], "notes": ["At 0, +1% and +2%, (0/-2) lies in the conduction band, so the charge -2 isn't stable in the gap there, though the supercell holds it."]}, "uniaxial_stress_along_[1 1 0]_unless_another_is_named": {"strain_%": [-1.0, 0.0, 1.0], "stress_GPa": [-1.25, 0.0, 1.19], "volume_change_per_unit_strain": 0.56, "band_gap_eV": [1.271, 1.285, 1.201], "rise_of_the_valence_top_beyond_its_mean_slope_meV": [60, 0, 34], "what_spin–orbit_coupling_would_add_to_that_rise_meV": [-25, 0, -7], "charge_0": {"direction": ["[1 1 0]", null, "[1 -1 0]"], "change_in_formation_energy_meV": [16, 0, -46], "mean_distance_from_Mg_to_its_1_nearest_H_Å": [1.939, 1.952, 1.952], "mean_distance_from_H_to_its_1_nearest_As_Å": [1.516, 1.504, 1.505]}, "charge_-2": {"direction": ["[0 1 1]", null, "[1 -1 0]"], "change_in_formation_energy_meV": [-118, 0, -110], "mean_distance_from_H_to_its_1_nearest_Ga_Å": [1.678, 1.675, 1.673], "mean_distance_from_Mg_to_its_1_nearest_H_Å": [2.1, 2.139, 2.122]}, "(0/-2)_above_the_valence_band_eV": [1.241, 1.309, 1.276], "notes": ["At 0 and +1%, (0/-2) lies in the conduction band, so the charge -2 isn't stable in the gap there, though the supercell holds it."]}}, "run_times": ["HSE06 relaxation and search for lower states of the perfect supercell, in the DFT code (256 atoms): 126 s on one H200.", "HSE06 relaxation and search for lower states, in the DFT code, 2 runs (257 atoms): 145 to 156 s each on one H100.", "HSE06 relaxations and searches for lower states under strain of the perfect supercell, in the DFT code, 2 runs (256 atoms): 252 to 480 s each on one H100.", "HSE06 relaxations and searches for lower states under strain of the perfect supercell, in the DFT code, 5 runs (256 atoms): 242 to 463 s each on one H200.", "HSE06 relaxations and searches for lower states under strain, in the DFT code, 2 runs (257 atoms): 1,121 to 1,143 s each on one H100.", "DD-r²SCAN relaxation and search for lower states of the perfect supercell, in the DFT code (256 atoms): 180 s on one H100.", "DD-r²SCAN relaxation and search for lower states, in the DFT code, 2 runs (257 atoms): 204 to 205 s each on one H100.", "r²SCAN relaxation and search for lower states of the perfect supercell, in the DFT code (256 atoms): 332 s on 32 vCPUs (AMD EPYC).", "r²SCAN relaxation and search for lower states, in the DFT code, 2 runs (257 atoms): 879 to 932 s each on 32 vCPUs (AMD EPYC 9755)."]}